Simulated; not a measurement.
{"series": "Thermal ALD on NbSi₂(10-12) from Nb(CH3)3Cl2", "what_changes": "the co-reactant", "about": "These values are gathered from the members' own records, and the series may have further members that aren't given here. A pair of members is compared in the methods that have both. The methods disagree on it if two put it in opposite orders, each by more than any stated margin, and it's otherwise too close to tell if one is within that margin. Signs are counted likewise. A percentage is null where the mean size is within the margin. Agreement between methods doesn't show that they're right.", "quantities": [{"quantity": "the lowest temperature at which the film grows, limited or not, in K", "methods_and_checks": ["Our own mean-field simulations of thermal ALD on one face of the film, every 25 °C from 50 to 650 °C, with rate constants from plane-wave DFT: rev-vdW-DF2's structures and vibrations, and each functional's single points. Doses are 10 Pa of the precursor for 2 s and 100 Pa of each co-reactant for 10 s. optB88-vdW is close kin to rev-vdW-DF2, and RPBE has no dispersion, which can give a molecule a false barrier to landing. The model has only the film's own surface and buries free carbon only where a quantity says so, so it can miss the decomposition that ends a real window. It assumes that by-products never return, so that an uphill cycle can run, that a dose of Si or B limits itself, and that just one layer of a compound film can react in a cycle, and mixes freely. It also assumes that H and a co-reactant's own species don't crowd the precursor's, though in DFT's layers they do. Many windows rest on that, so a note gives rev-vdW-DF2's value with shared crowding where it differs. Each cycle has its own list of steps, whose choice can change a carbon-bearing precursor's growth hundreds of times, and decide whether there is any. A full layer can jam, since a step's products need their whole size in it, which can give a false lack of growth. Growth can be very sensitive to those sizes: making one residue 7% smaller cut one cycle's a hundredfold, and giving fragments that differ only in H their own sizes, in place of one, moved some onsets by over 200 K, in several functionals alike. Growth counts as the film's where it's near its composition, the precursor doesn't go on depositing with its residues, and no one foreign solid stays favoured, with over one atom a nm² of its foreign elements on the face, through all the doses (in unlimited growth, the precursor's) of the last cycle, or of most of the last ones where they swing. One usually is after some dose, so a real film may be impure. Growth doesn't count as self-limited where a longer dose of the precursor, or of a co-reactant with Al or Zn, was found to raise the deposit steeply, to several layers. All four functionals put every checked deposition from a halide, a carbonyl or RuO4 too far uphill, by about half of its enthalpy's mean size, so a lack of growth, or etching, may be false even where they agree. This model missed our pass mark against published processes (70% of each outcome right, and temperatures within 50 K, better than guessing their median and 75% in order). So did an earlier version, whose cases guided its changes. It ran at its own doses, on flat faces, and is fitted to no case, but wasn't built blind to any. Growth counted, self-limited or not, at any temperature that the paper tried, unless one foreign solid stayed favoured. The figures are rev-vdW-DF2's. Its new cases are too few for a pass. Of 6 processes that grew the metal, it grew it in 3, but all of those are just old cases with one more dose. In 6 that grew an oxide or a nitride, it grew no metal, but nothing else either. For 7 precursors, its temperatures of decomposition were a mean 219 K from the published ones (42% of the absolute temperature; +162 K with its sign), or 120 K (23%; +40 K) if their carbon can become graphite, against 85 K for guessing their median. Many of the published ones are only upper bounds, and one is disputed. On the old cases, which are no test of the changes, it grew the metal in 19 of the 24 that did (RPBE in 4, and rev-vdW-DF2 in 2 if every adsorbate crowds every other), and wrongly in 3 of the 11 that didn't. It was off by 78 K (16%; +58 K) in 18 lowest reported temperatures of growth, against 47 K for guessing, and by 267 K (50%; +255 K) in 8 of decomposition, or 126 K (24%; +37 K) with graphite, against 86 K. Temperatures outside 50 to 650 °C count as those ends, and without graphite 9 of the 15 precursors didn't decompose below 650 °C. Most of the processes that grew the metal burn the ligands of Ru, Rh or Ir, and none confirms the model's growth from a chloride, or of a silicide or an aluminide. The model also missed our pass mark on published processes for Co, Cu, Ni, Pt, W and four nitrides, with no silicide or aluminide among them. They were listed beforehand, but the model was then changed after runs on closely related cycles, and a few weren't calculated. In rev-vdW-DF2 it grew the metal in 13 of 15 that did (7 if every adsorbate crowds every other, and 4 in RPBE), though two of those were only a Cu precursor's own decomposition. The count stayed at 13 until more of nitrogen's steps were added, which made it 14, but that came after these results had been seen, so the gain is no test. It grew the metal in just 2 of 12 more that had been set aside as poorer tests. It grew a conducting nitride in 2 of 10 that did, and only from 450 °C. Of 28 that gave an oxide, another nitride or nothing, it wrongly grew the conductor in 11 (4 with that crowding), and nothing in 14. With O₂ or O₃ as the only co-reactant, all 12 processes of Co, Cu, Ni and W really gave oxides, but it gave the metal in 7. It was off by a mean 122 K (23% of the absolute temperature; +89 K with its sign) in 11 lowest reported temperatures of growth, most of all on the nitrides, against 79 K for guessing their median. In 11 temperatures of decomposition, many only bounds and none on Cu or Ni, it was off by 264 K (51%; +264 K), or 135 K (26%; +84 K) with graphite, against 66 K. Those figures count as 650 °C the 2 that didn't grow below that, and the 7 that didn't decompose (1 with graphite)."], "members": [{"member": "Si2Cl6 and then H2", "note": "None up to 923 K in rev-vdW-DF2, r²SCAN+rVV10, optB88-vdW and RPBE. Any metal from the precursor by itself grows at this compound face's rates, though it would soon cover the face, so such growth may be false. The precursor's carbon has no sink in the model's main runs, so any that stays shuts the face, and limits the growth by assumption. A lack of deposition by the precursor alone, or a window's upper end, is therefore no sign that it's stable. In the other limit, if its carbon can also become graphite with no barrier, which may be too easy, the precursor alone first goes on depositing at 300 °C in rev-vdW-DF2. Only bare C atoms and chains become graphite, so any other fragments can jam the face, and delay that by over 100 K. Up to 400 °C the film is etched as NbCl4 in only some functionals (375 to 400 °C in optB88-vdW), so that may be their error. Near or below the simulated amounts of Si*, DFT's layers rebuild the face or react, so their saturation is unsure, and a real face may go on reacting."}, {"member": "Si2H6", "note": "None up to 923 K in rev-vdW-DF2, r²SCAN+rVV10, optB88-vdW and RPBE. The cycles already deposit from 548 K in rev-vdW-DF2 (solid C), 623 K in r²SCAN+rVV10 (solid SiC) and 573 K in optB88-vdW (solid C), and only the favouring of that solid keeps this from counting. How much of it would form wasn't calculated. Any metal from the precursor by itself grows at this compound face's rates, though it would soon cover the face, so such growth may be false. The precursor's carbon has no sink in the model's main runs, so any that stays shuts the face, and limits the growth by assumption. A lack of deposition by the precursor alone, or a window's upper end, is therefore no sign that it's stable. In the other limit, if its carbon can also become graphite with no barrier, which may be too easy, the precursor alone first goes on depositing at 300 °C in rev-vdW-DF2. Only bare C atoms and chains become graphite, so any other fragments can jam the face, and delay that by over 100 K. Near or below the simulated amounts of Si*, DFT's layers rebuild the face or react, so their saturation is unsure, and a real face may go on reacting."}, {"member": "Si3H8", "note": "None up to 923 K in rev-vdW-DF2, r²SCAN+rVV10, optB88-vdW and RPBE. The cycles already deposit from 548 K in rev-vdW-DF2 (solid C), 623 K in r²SCAN+rVV10 (solid SiC) and 573 K in optB88-vdW (solid C), and only the favouring of that solid keeps this from counting. How much of it would form wasn't calculated. Any metal from the precursor by itself grows at this compound face's rates, though it would soon cover the face, so such growth may be false. The precursor's carbon has no sink in the model's main runs, so any that stays shuts the face, and limits the growth by assumption. A lack of deposition by the precursor alone, or a window's upper end, is therefore no sign that it's stable. In the other limit, if its carbon can also become graphite with no barrier, which may be too easy, the precursor alone first goes on depositing at 300 °C in rev-vdW-DF2. Only bare C atoms and chains become graphite, so any other fragments can jam the face, and delay that by over 100 K. Near or below the simulated amounts of Si*, DFT's layers rebuild the face or react, so their saturation is unsure, and a real face may go on reacting."}, {"member": "SiCl4 and then H2", "note": "None up to 923 K in rev-vdW-DF2, r²SCAN+rVV10, optB88-vdW and RPBE. Any metal from the precursor by itself grows at this compound face's rates, though it would soon cover the face, so such growth may be false. The precursor's carbon has no sink in the model's main runs, so any that stays shuts the face, and limits the growth by assumption. A lack of deposition by the precursor alone, or a window's upper end, is therefore no sign that it's stable. In the other limit, if its carbon can also become graphite with no barrier, which may be too easy, the precursor alone first goes on depositing at 300 °C in rev-vdW-DF2. Only bare C atoms and chains become graphite, so any other fragments can jam the face, and delay that by over 100 K. Up to 400 °C the film is etched as NbCl4 in only some functionals (375 to 400 °C in optB88-vdW), so that may be their error. Near or below the simulated amounts of Si*, DFT's layers rebuild the face or react, so their saturation is unsure, and a real face may go on reacting."}, {"member": "SiH2Cl2", "note": "None up to 923 K in rev-vdW-DF2 and RPBE. The cycles already deposit from 623 K in r²SCAN+rVV10 (solid SiC), and only the favouring of that solid keeps this from counting. How much of it would form wasn't calculated. Any metal from the precursor by itself grows at this compound face's rates, though it would soon cover the face, so such growth may be false. The precursor's carbon has no sink in the model's main runs, so any that stays shuts the face, and limits the growth by assumption. A lack of deposition by the precursor alone, or a window's upper end, is therefore no sign that it's stable. In the other limit, if its carbon can also become graphite with no barrier, which may be too easy, the precursor alone first goes on depositing at 300 °C in rev-vdW-DF2. Only bare C atoms and chains become graphite, so any other fragments can jam the face, and delay that by over 100 K. Up to 400 °C the film is etched as NbCl5 in only some functionals (375 °C in optB88-vdW), so that may be their error. Up to 400 °C the film is etched as NbCl4 in only some functionals (400 °C in optB88-vdW), so that may be their error. Near or below the simulated amounts of Cl*, DFT's layers rebuild the face or react, so their saturation is unsure, and a real face may go on reacting.", "r²SCAN+rVV10": 648.0, "optB88-vdW": 573.0}, {"member": "SiH2I2", "note": "None up to 923 K in RPBE. With shared crowding, none. The cycles already deposit from 448 K in rev-vdW-DF2 (solid SiC) and 448 K in optB88-vdW (solid SiC), and only the favouring of that solid keeps this from counting. How much of it would form wasn't calculated. At 300 °C rev-vdW-DF2 favours solid C after Nb(CH3)3Cl2, by 0.82 eV an atom. The model keeps such atoms on top, for another dose to remove, so a real film may be less pure, or that solid. Any metal from the precursor by itself grows at this compound face's rates, though it would soon cover the face, so such growth may be false. The precursor's carbon has no sink in the model's main runs, so any that stays shuts the face, and limits the growth by assumption. A lack of deposition by the precursor alone, or a window's upper end, is therefore no sign that it's stable. In the other limit, if its carbon can also become graphite with no barrier, which may be too easy, the precursor alone first goes on depositing at 300 °C in rev-vdW-DF2. Only bare C atoms and chains become graphite, so any other fragments can jam the face, and delay that by over 100 K. Near or below the simulated amounts of Si*, DFT's layers rebuild the face or react, so their saturation is unsure, and a real face may go on reacting.", "rev-vdW-DF2": 523.0, "r²SCAN+rVV10": 523.0, "optB88-vdW": 573.0}, {"member": "SiH3CH3", "note": "None up to 923 K in rev-vdW-DF2, r²SCAN+rVV10, optB88-vdW and RPBE. The cycles already deposit from 573 K in rev-vdW-DF2 (solid SiC), 648 K in r²SCAN+rVV10 (solid SiC) and 573 K in optB88-vdW (solid SiC), and only the favouring of that solid keeps this from counting. How much of it would form wasn't calculated. Any metal from the precursor by itself grows at this compound face's rates, though it would soon cover the face, so such growth may be false. The precursor's carbon has no sink in the model's main runs, so any that stays shuts the face, and limits the growth by assumption. A lack of deposition by the precursor alone, or a window's upper end, is therefore no sign that it's stable. In the other limit, if its carbon can also become graphite with no barrier, which may be too easy, the precursor alone first goes on depositing at 300 °C in rev-vdW-DF2. Only bare C atoms and chains become graphite, so any other fragments can jam the face, and delay that by over 100 K. At 275 °C in rev-vdW-DF2 the cycles don't settle, but swing, and their mean is given. Such swings need the model's uniform layer, and may not be real. Near or below the simulated amounts of Si*, DFT's layers rebuild the face or react, so their saturation is unsure, and a real face may go on reacting."}, {"member": "SiH3Cl", "note": "None up to 923 K in rev-vdW-DF2, r²SCAN+rVV10, optB88-vdW and RPBE. With shared crowding, 473 K. The cycles already deposit from 548 K in rev-vdW-DF2 (solid SiC), 598 K in r²SCAN+rVV10 (solid SiC) and 548 K in optB88-vdW (solid SiC), and only the favouring of that solid keeps this from counting. How much of it would form wasn't calculated. Any metal from the precursor by itself grows at this compound face's rates, though it would soon cover the face, so such growth may be false. The precursor's carbon has no sink in the model's main runs, so any that stays shuts the face, and limits the growth by assumption. A lack of deposition by the precursor alone, or a window's upper end, is therefore no sign that it's stable. In the other limit, if its carbon can also become graphite with no barrier, which may be too easy, the precursor alone first goes on depositing at 300 °C in rev-vdW-DF2. Only bare C atoms and chains become graphite, so any other fragments can jam the face, and delay that by over 100 K. Whether the film grows up to 400 °C in rev-vdW-DF2 is reversed if a metal atom can join or leave the film with one halogen, as at a kink. Near or below the simulated amounts of Si* and SiCl*, DFT's layers rebuild the face or react, so their saturation is unsure, and a real face may go on reacting."}, {"member": "SiH3N(CH3)2", "note": "None up to 923 K in rev-vdW-DF2, r²SCAN+rVV10, optB88-vdW and RPBE. The cycles already deposit from 573 K in rev-vdW-DF2 (solid SiC), 623 K in r²SCAN+rVV10 (solid SiC) and 548 K in optB88-vdW (solid SiC), and only the favouring of that solid keeps this from counting. How much of it would form wasn't calculated. Any metal from the precursor by itself grows at this compound face's rates, though it would soon cover the face, so such growth may be false. The precursor's carbon has no sink in the model's main runs, so any that stays shuts the face, and limits the growth by assumption. A lack of deposition by the precursor alone, or a window's upper end, is therefore no sign that it's stable. In the other limit, if its carbon can also become graphite with no barrier, which may be too easy, the precursor alone first goes on depositing at 300 °C in rev-vdW-DF2. Only bare C atoms and chains become graphite, so any other fragments can jam the face, and delay that by over 100 K. Near or below the simulated amounts of Si*, DFT's layers rebuild the face or react, so their saturation is unsure, and a real face may go on reacting."}, {"member": "SiH4", "note": "None up to 923 K in rev-vdW-DF2, r²SCAN+rVV10, optB88-vdW and RPBE. With shared crowding, 398 K. The cycles already deposit from 398 K in rev-vdW-DF2 (solid SiC), 623 K in r²SCAN+rVV10 (solid SiC) and 348 K in optB88-vdW (solid SiC), and only the favouring of that solid keeps this from counting. How much of it would form wasn't calculated. Any metal from the precursor by itself grows at this compound face's rates, though it would soon cover the face, so such growth may be false. The precursor's carbon has no sink in the model's main runs, so any that stays shuts the face, and limits the growth by assumption. A lack of deposition by the precursor alone, or a window's upper end, is therefore no sign that it's stable. In the other limit, if its carbon can also become graphite with no barrier, which may be too easy, the precursor alone first goes on depositing at 300 °C in rev-vdW-DF2. Only bare C atoms and chains become graphite, so any other fragments can jam the face, and delay that by over 100 K. Whether the film grows up to 400 °C in rev-vdW-DF2 is reversed if a metal atom can join or leave the film with one halogen, as at a kink. Near or below the simulated amounts of Si*, DFT's layers rebuild the face or react, so their saturation is unsure, and a real face may go on reacting."}, {"member": "SiH4 and then H2", "note": "None up to 923 K in rev-vdW-DF2, optB88-vdW and RPBE. With shared crowding, 398 K. The cycles already deposit from 398 K in rev-vdW-DF2 (solid SiC) and 348 K in optB88-vdW (solid SiC), and only the favouring of that solid keeps this from counting. How much of it would form wasn't calculated. Any metal from the precursor by itself grows at this compound face's rates, though it would soon cover the face, so such growth may be false. The precursor's carbon has no sink in the model's main runs, so any that stays shuts the face, and limits the growth by assumption. A lack of deposition by the precursor alone, or a window's upper end, is therefore no sign that it's stable. In the other limit, if its carbon can also become graphite with no barrier, which may be too easy, the precursor alone first goes on depositing at 300 °C in rev-vdW-DF2. Only bare C atoms and chains become graphite, so any other fragments can jam the face, and delay that by over 100 K. Whether the film grows up to 400 °C in rev-vdW-DF2 is reversed if a metal atom can join or leave the film with one halogen, as at a kink. Near or below the simulated amounts of Si*, DFT's layers rebuild the face or react, so their saturation is unsure, and a real face may go on reacting.", "r²SCAN+rVV10": 423.0}, {"member": "SiHCl3 and then H2", "note": "None up to 923 K in rev-vdW-DF2, r²SCAN+rVV10, optB88-vdW and RPBE. Any metal from the precursor by itself grows at this compound face's rates, though it would soon cover the face, so such growth may be false. The precursor's carbon has no sink in the model's main runs, so any that stays shuts the face, and limits the growth by assumption. A lack of deposition by the precursor alone, or a window's upper end, is therefore no sign that it's stable. In the other limit, if its carbon can also become graphite with no barrier, which may be too easy, the precursor alone first goes on depositing at 300 °C in rev-vdW-DF2. Only bare C atoms and chains become graphite, so any other fragments can jam the face, and delay that by over 100 K. In rev-vdW-DF2 at 350 to 400 °C a dose converts or removes nearly all of the main solid in the one layer within reach, so with a deeper reach it might go on. Near or below the simulated amounts of Cl* and Si*, DFT's layers rebuild the face or react, so their saturation is unsure, and a real face may go on reacting."}], "agreement": {"all methods": {"on_each_member's_sign": {"agree": 2, "disagree": 0}, "on_each_pair's_order": {"agree": 0, "disagree": 0, "too_close_to_tell": 1}}, "optB88-vdW against r²SCAN+rVV10": {"on_each_member's_sign": {"agree": 2, "disagree": 0}, "on_each_pair's_order": {"agree": 0, "disagree": 0, "too_close_to_tell": 1}, "mean_difference": -12.5, "mean_absolute_difference_as_percent_of_the_mean_size": 10.7, "mean_absolute_difference_in_changes_between_members_as_percent_of_their_mean_size": 100.0}}}, {"quantity": "the width of the film's window of self-limited growth up to 400 °C, in K (25 for each temperature in it)", "methods_and_checks": ["Our own mean-field simulations of thermal ALD on one face of the film, every 25 °C from 50 to 650 °C, with rate constants from plane-wave DFT: rev-vdW-DF2's structures and vibrations, and each functional's single points. Doses are 10 Pa of the precursor for 2 s and 100 Pa of each co-reactant for 10 s. optB88-vdW is close kin to rev-vdW-DF2, and RPBE has no dispersion, which can give a molecule a false barrier to landing. The model has only the film's own surface and buries free carbon only where a quantity says so, so it can miss the decomposition that ends a real window. It assumes that by-products never return, so that an uphill cycle can run, that a dose of Si or B limits itself, and that just one layer of a compound film can react in a cycle, and mixes freely. It also assumes that H and a co-reactant's own species don't crowd the precursor's, though in DFT's layers they do. Many windows rest on that, so a note gives rev-vdW-DF2's value with shared crowding where it differs. Each cycle has its own list of steps, whose choice can change a carbon-bearing precursor's growth hundreds of times, and decide whether there is any. A full layer can jam, since a step's products need their whole size in it, which can give a false lack of growth. Growth can be very sensitive to those sizes: making one residue 7% smaller cut one cycle's a hundredfold, and giving fragments that differ only in H their own sizes, in place of one, moved some onsets by over 200 K, in several functionals alike. Growth counts as the film's where it's near its composition, the precursor doesn't go on depositing with its residues, and no one foreign solid stays favoured, with over one atom a nm² of its foreign elements on the face, through all the doses (in unlimited growth, the precursor's) of the last cycle, or of most of the last ones where they swing. One usually is after some dose, so a real film may be impure. Growth doesn't count as self-limited where a longer dose of the precursor, or of a co-reactant with Al or Zn, was found to raise the deposit steeply, to several layers. All four functionals put every checked deposition from a halide, a carbonyl or RuO4 too far uphill, by about half of its enthalpy's mean size, so a lack of growth, or etching, may be false even where they agree. This model missed our pass mark against published processes (70% of each outcome right, and temperatures within 50 K, better than guessing their median and 75% in order). So did an earlier version, whose cases guided its changes. It ran at its own doses, on flat faces, and is fitted to no case, but wasn't built blind to any. Growth counted, self-limited or not, at any temperature that the paper tried, unless one foreign solid stayed favoured. The figures are rev-vdW-DF2's. Its new cases are too few for a pass. Of 6 processes that grew the metal, it grew it in 3, but all of those are just old cases with one more dose. In 6 that grew an oxide or a nitride, it grew no metal, but nothing else either. For 7 precursors, its temperatures of decomposition were a mean 219 K from the published ones (42% of the absolute temperature; +162 K with its sign), or 120 K (23%; +40 K) if their carbon can become graphite, against 85 K for guessing their median. Many of the published ones are only upper bounds, and one is disputed. On the old cases, which are no test of the changes, it grew the metal in 19 of the 24 that did (RPBE in 4, and rev-vdW-DF2 in 2 if every adsorbate crowds every other), and wrongly in 3 of the 11 that didn't. It was off by 78 K (16%; +58 K) in 18 lowest reported temperatures of growth, against 47 K for guessing, and by 267 K (50%; +255 K) in 8 of decomposition, or 126 K (24%; +37 K) with graphite, against 86 K. Temperatures outside 50 to 650 °C count as those ends, and without graphite 9 of the 15 precursors didn't decompose below 650 °C. Most of the processes that grew the metal burn the ligands of Ru, Rh or Ir, and none confirms the model's growth from a chloride, or of a silicide or an aluminide. The model also missed our pass mark on published processes for Co, Cu, Ni, Pt, W and four nitrides, with no silicide or aluminide among them. They were listed beforehand, but the model was then changed after runs on closely related cycles, and a few weren't calculated. In rev-vdW-DF2 it grew the metal in 13 of 15 that did (7 if every adsorbate crowds every other, and 4 in RPBE), though two of those were only a Cu precursor's own decomposition. The count stayed at 13 until more of nitrogen's steps were added, which made it 14, but that came after these results had been seen, so the gain is no test. It grew the metal in just 2 of 12 more that had been set aside as poorer tests. It grew a conducting nitride in 2 of 10 that did, and only from 450 °C. Of 28 that gave an oxide, another nitride or nothing, it wrongly grew the conductor in 11 (4 with that crowding), and nothing in 14. With O₂ or O₃ as the only co-reactant, all 12 processes of Co, Cu, Ni and W really gave oxides, but it gave the metal in 7. It was off by a mean 122 K (23% of the absolute temperature; +89 K with its sign) in 11 lowest reported temperatures of growth, most of all on the nitrides, against 79 K for guessing their median. In 11 temperatures of decomposition, many only bounds and none on Cu or Ni, it was off by 264 K (51%; +264 K), or 135 K (26%; +84 K) with graphite, against 66 K. Those figures count as 650 °C the 2 that didn't grow below that, and the 7 that didn't decompose (1 with graphite)."], "members": [{"member": "Si2Cl6 and then H2", "note": "Any metal from the precursor by itself grows at this compound face's rates, though it would soon cover the face, so such growth may be false. The precursor's carbon has no sink in the model's main runs, so any that stays shuts the face, and limits the growth by assumption. A lack of deposition by the precursor alone, or a window's upper end, is therefore no sign that it's stable. In the other limit, if its carbon can also become graphite with no barrier, which may be too easy, the precursor alone first goes on depositing at 300 °C in rev-vdW-DF2. Only bare C atoms and chains become graphite, so any other fragments can jam the face, and delay that by over 100 K. Up to 400 °C the film is etched as NbCl4 in only some functionals (375 to 400 °C in optB88-vdW), so that may be their error. Near or below the simulated amounts of Si*, DFT's layers rebuild the face or react, so their saturation is unsure, and a real face may go on reacting.", "rev-vdW-DF2": 0.0, "r²SCAN+rVV10": 0.0, "optB88-vdW": 0.0, "RPBE": 0.0}, {"member": "Si2H6", "note": "Any metal from the precursor by itself grows at this compound face's rates, though it would soon cover the face, so such growth may be false. The precursor's carbon has no sink in the model's main runs, so any that stays shuts the face, and limits the growth by assumption. A lack of deposition by the precursor alone, or a window's upper end, is therefore no sign that it's stable. In the other limit, if its carbon can also become graphite with no barrier, which may be too easy, the precursor alone first goes on depositing at 300 °C in rev-vdW-DF2. Only bare C atoms and chains become graphite, so any other fragments can jam the face, and delay that by over 100 K. Near or below the simulated amounts of Si*, DFT's layers rebuild the face or react, so their saturation is unsure, and a real face may go on reacting.", "rev-vdW-DF2": 0.0, "r²SCAN+rVV10": 0.0, "optB88-vdW": 0.0, "RPBE": 0.0}, {"member": "Si3H8", "note": "Any metal from the precursor by itself grows at this compound face's rates, though it would soon cover the face, so such growth may be false. The precursor's carbon has no sink in the model's main runs, so any that stays shuts the face, and limits the growth by assumption. A lack of deposition by the precursor alone, or a window's upper end, is therefore no sign that it's stable. In the other limit, if its carbon can also become graphite with no barrier, which may be too easy, the precursor alone first goes on depositing at 300 °C in rev-vdW-DF2. Only bare C atoms and chains become graphite, so any other fragments can jam the face, and delay that by over 100 K. Near or below the simulated amounts of Si*, DFT's layers rebuild the face or react, so their saturation is unsure, and a real face may go on reacting.", "rev-vdW-DF2": 0.0, "r²SCAN+rVV10": 0.0, "optB88-vdW": 0.0, "RPBE": 0.0}, {"member": "SiCl4 and then H2", "note": "Any metal from the precursor by itself grows at this compound face's rates, though it would soon cover the face, so such growth may be false. The precursor's carbon has no sink in the model's main runs, so any that stays shuts the face, and limits the growth by assumption. A lack of deposition by the precursor alone, or a window's upper end, is therefore no sign that it's stable. In the other limit, if its carbon can also become graphite with no barrier, which may be too easy, the precursor alone first goes on depositing at 300 °C in rev-vdW-DF2. Only bare C atoms and chains become graphite, so any other fragments can jam the face, and delay that by over 100 K. Up to 400 °C the film is etched as NbCl4 in only some functionals (375 to 400 °C in optB88-vdW), so that may be their error. Near or below the simulated amounts of Si*, DFT's layers rebuild the face or react, so their saturation is unsure, and a real face may go on reacting.", "rev-vdW-DF2": 0.0, "r²SCAN+rVV10": 0.0, "optB88-vdW": 0.0, "RPBE": 0.0}, {"member": "SiH2Cl2", "note": "Any metal from the precursor by itself grows at this compound face's rates, though it would soon cover the face, so such growth may be false. The precursor's carbon has no sink in the model's main runs, so any that stays shuts the face, and limits the growth by assumption. A lack of deposition by the precursor alone, or a window's upper end, is therefore no sign that it's stable. In the other limit, if its carbon can also become graphite with no barrier, which may be too easy, the precursor alone first goes on depositing at 300 °C in rev-vdW-DF2. Only bare C atoms and chains become graphite, so any other fragments can jam the face, and delay that by over 100 K. Up to 400 °C the film is etched as NbCl5 in only some functionals (375 °C in optB88-vdW), so that may be their error. Up to 400 °C the film is etched as NbCl4 in only some functionals (400 °C in optB88-vdW), so that may be their error. Near or below the simulated amounts of Cl*, DFT's layers rebuild the face or react, so their saturation is unsure, and a real face may go on reacting.", "rev-vdW-DF2": 0.0, "RPBE": 0.0}, {"member": "SiH2I2", "note": "With shared crowding, 0 K. The precursor's own deposition leaves 100 K of rev-vdW-DF2's window if its carbon can also become graphite with no barrier. At 300 °C rev-vdW-DF2 favours solid C after Nb(CH3)3Cl2, by 0.82 eV an atom. The model keeps such atoms on top, for another dose to remove, so a real film may be less pure, or that solid. Any metal from the precursor by itself grows at this compound face's rates, though it would soon cover the face, so such growth may be false. The precursor's carbon has no sink in the model's main runs, so any that stays shuts the face, and limits the growth by assumption. A lack of deposition by the precursor alone, or a window's upper end, is therefore no sign that it's stable. In the other limit, if its carbon can also become graphite with no barrier, which may be too easy, the precursor alone first goes on depositing at 300 °C in rev-vdW-DF2. Only bare C atoms and chains become graphite, so any other fragments can jam the face, and delay that by over 100 K. Near or below the simulated amounts of Si*, DFT's layers rebuild the face or react, so their saturation is unsure, and a real face may go on reacting.", "RPBE": 0.0}, {"member": "SiH3CH3", "note": "Any metal from the precursor by itself grows at this compound face's rates, though it would soon cover the face, so such growth may be false. The precursor's carbon has no sink in the model's main runs, so any that stays shuts the face, and limits the growth by assumption. A lack of deposition by the precursor alone, or a window's upper end, is therefore no sign that it's stable. In the other limit, if its carbon can also become graphite with no barrier, which may be too easy, the precursor alone first goes on depositing at 300 °C in rev-vdW-DF2. Only bare C atoms and chains become graphite, so any other fragments can jam the face, and delay that by over 100 K. At 275 °C in rev-vdW-DF2 the cycles don't settle, but swing, and their mean is given. Such swings need the model's uniform layer, and may not be real. Near or below the simulated amounts of Si*, DFT's layers rebuild the face or react, so their saturation is unsure, and a real face may go on reacting.", "rev-vdW-DF2": 0.0, "r²SCAN+rVV10": 0.0, "optB88-vdW": 0.0, "RPBE": 0.0}, {"member": "SiH3Cl", "note": "Any metal from the precursor by itself grows at this compound face's rates, though it would soon cover the face, so such growth may be false. The precursor's carbon has no sink in the model's main runs, so any that stays shuts the face, and limits the growth by assumption. A lack of deposition by the precursor alone, or a window's upper end, is therefore no sign that it's stable. In the other limit, if its carbon can also become graphite with no barrier, which may be too easy, the precursor alone first goes on depositing at 300 °C in rev-vdW-DF2. Only bare C atoms and chains become graphite, so any other fragments can jam the face, and delay that by over 100 K. Whether the film grows up to 400 °C in rev-vdW-DF2 is reversed if a metal atom can join or leave the film with one halogen, as at a kink. Near or below the simulated amounts of Si* and SiCl*, DFT's layers rebuild the face or react, so their saturation is unsure, and a real face may go on reacting.", "rev-vdW-DF2": 0.0, "r²SCAN+rVV10": 0.0, "optB88-vdW": 0.0, "RPBE": 0.0}, {"member": "SiH3N(CH3)2", "note": "Any metal from the precursor by itself grows at this compound face's rates, though it would soon cover the face, so such growth may be false. The precursor's carbon has no sink in the model's main runs, so any that stays shuts the face, and limits the growth by assumption. A lack of deposition by the precursor alone, or a window's upper end, is therefore no sign that it's stable. In the other limit, if its carbon can also become graphite with no barrier, which may be too easy, the precursor alone first goes on depositing at 300 °C in rev-vdW-DF2. Only bare C atoms and chains become graphite, so any other fragments can jam the face, and delay that by over 100 K. Near or below the simulated amounts of Si*, DFT's layers rebuild the face or react, so their saturation is unsure, and a real face may go on reacting.", "rev-vdW-DF2": 0.0, "r²SCAN+rVV10": 0.0, "optB88-vdW": 0.0, "RPBE": 0.0}, {"member": "SiH4", "note": "With shared crowding, 100 K. Any metal from the precursor by itself grows at this compound face's rates, though it would soon cover the face, so such growth may be false. The precursor's carbon has no sink in the model's main runs, so any that stays shuts the face, and limits the growth by assumption. A lack of deposition by the precursor alone, or a window's upper end, is therefore no sign that it's stable. In the other limit, if its carbon can also become graphite with no barrier, which may be too easy, the precursor alone first goes on depositing at 300 °C in rev-vdW-DF2. Only bare C atoms and chains become graphite, so any other fragments can jam the face, and delay that by over 100 K. Whether the film grows up to 400 °C in rev-vdW-DF2 is reversed if a metal atom can join or leave the film with one halogen, as at a kink. Near or below the simulated amounts of Si*, DFT's layers rebuild the face or react, so their saturation is unsure, and a real face may go on reacting.", "rev-vdW-DF2": 0.0, "r²SCAN+rVV10": 0.0, "optB88-vdW": 0.0, "RPBE": 0.0}, {"member": "SiH4 and then H2", "note": "With shared crowding, 100 K. Any metal from the precursor by itself grows at this compound face's rates, though it would soon cover the face, so such growth may be false. The precursor's carbon has no sink in the model's main runs, so any that stays shuts the face, and limits the growth by assumption. A lack of deposition by the precursor alone, or a window's upper end, is therefore no sign that it's stable. In the other limit, if its carbon can also become graphite with no barrier, which may be too easy, the precursor alone first goes on depositing at 300 °C in rev-vdW-DF2. Only bare C atoms and chains become graphite, so any other fragments can jam the face, and delay that by over 100 K. Whether the film grows up to 400 °C in rev-vdW-DF2 is reversed if a metal atom can join or leave the film with one halogen, as at a kink. Near or below the simulated amounts of Si*, DFT's layers rebuild the face or react, so their saturation is unsure, and a real face may go on reacting.", "rev-vdW-DF2": 0.0, "optB88-vdW": 0.0, "RPBE": 0.0}, {"member": "SiHCl3 and then H2", "note": "Any metal from the precursor by itself grows at this compound face's rates, though it would soon cover the face, so such growth may be false. The precursor's carbon has no sink in the model's main runs, so any that stays shuts the face, and limits the growth by assumption. A lack of deposition by the precursor alone, or a window's upper end, is therefore no sign that it's stable. In the other limit, if its carbon can also become graphite with no barrier, which may be too easy, the precursor alone first goes on depositing at 300 °C in rev-vdW-DF2. Only bare C atoms and chains become graphite, so any other fragments can jam the face, and delay that by over 100 K. In rev-vdW-DF2 at 350 to 400 °C a dose converts or removes nearly all of the main solid in the one layer within reach, so with a deeper reach it might go on. Near or below the simulated amounts of Cl* and Si*, DFT's layers rebuild the face or react, so their saturation is unsure, and a real face may go on reacting.", "rev-vdW-DF2": 0.0, "r²SCAN+rVV10": 0.0, "optB88-vdW": 0.0, "RPBE": 0.0}]}]}